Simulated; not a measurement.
{"material": "Pnma BaCl₂(101) on P2₁/c ZrO₂(110)", "family": "junctions of semiconductors and insulators", "design": {"substrate": "ZrO2", "film": "BaCl2", "fit": 1}, "method": "One abrupt interface between two stoichiometric slabs in vacuum, at 0 K, with the film strained to the substrate. Indices are on the axes of each space group's standard setting. Each crystal was relaxed beforehand in r²SCAN+rVV10 in VASP. The learned potential PET-MAD ranked its faces and endings, and with D3 chose the arrangement, and but for magnetic metals and some other magnets set the film's thinning and inner displacements and each slab's far face, which DFT holds as they are. r²SCAN+rVV10 in our DFT code (PAW, 480 eV, dipole correction) relaxed up to 6 Å on each side of the interface, and the same atoms of each slab alone, for up to three pairs of endings. The values are those of the pair with the highest work of separation less the cost of its two cuts, which is the potential's less what the bare slabs gain in DFT. Band edges are those of the unstrained bulk crystals in HSE06, plus any spin–orbit shift from r²SCAN in VASP, lined up by the atoms' potentials in each slab's middle, and followed to the interface along any field there.", "check_against_measurements": {"summary": "The valence offsets were compared with published measurements on 103 pairs, whatever face was measured, and the conduction offsets on 40, many of them derived from measured gaps. They were 0.91 and 0.93 eV off (root mean square). Half of the valence offsets were within 0.38 eV, but 19 missed by over 1 eV, and the worst by 3.9 eV. Sorted afterwards, those with a face that is said to be made neutral by a partly filled plane, or with a warning of a field, did no better than predicting no change, and those with a gap of over 6 eV were about 1.2 eV off. The work and the dipole are unchecked. About a fifth of the library was added after this comparison: most of its magnets, ordered alloys and semimetals, every crystal of over 24 atoms, and those with Pr, Nd or a noble gas.", "properties": {"valence offset": {"bar": "missed, with a mean error in a change of 0.92 eV, against a bar of 0.35 and 1.76 for predicting no change", "least_change_taken_as_resolved": "0.95 eV"}, "conduction offset": {"bar": "missed, with a mean error in a change of 0.70 eV, against a bar of 0.35 and 1.42 for predicting no change", "least_change_taken_as_resolved": "0.95 eV"}}}, "warnings": ["Nothing tests how far the two crystals would react in time, or whether this interface could be grown. Other faces, endings or oxygen contents can give very different values."], "caution": "Some of these results are doubtful; see the notes after them.", "substrate": {"formula": "ZrO2", "space_group": "P2_1/c", "lattice_lengths_A": [5.141, 5.22, 5.318], "face": "(110)", "cells_in_the_ending": 1, "outer_planes_before_relaxing": "ZrO₃, Zr at 0.5 Å, O at 0.8 Å, O at 1.5 Å", "on_the_relaxed_bare_face": "each element's outermost atom lies at a depth of 0.0 Å for O and 0.4 Å for Zr", "hse06_gap_eV": 5.2, "r2scan_rvv10_gap_without_spin_orbit_coupling_eV": 4.13, "spin_orbit_coupling_included": true, "bare_ionisation_energy_eV": 6.92, "bare_electron_affinity_eV": 1.71}, "film": {"formula": "BaCl2", "space_group": "Pnma", "lattice_lengths_A": [7.823, 4.708, 9.422], "face": "(101)", "cells_in_the_ending": 1, "outer_planes_before_relaxing": "Cl, Ba at 1.2 Å, Cl at 1.7 Å, Cl at 2.2 Å", "on_the_relaxed_bare_face": "each element's outermost atom lies at a depth of 0.0 Å for Cl and 1.3 Å for Ba", "note": "The lattice lengths are the unstrained crystal's, and the bare levels the strained film's.", "hse06_gap_eV": 6.25, "r2scan_rvv10_gap_without_spin_orbit_coupling_eV": 5.46, "spin_orbit_coupling_included": true, "bare_ionisation_energy_eV": 8.35, "bare_electron_affinity_eV": 2.09}, "fit": "2 cells of BaCl₂(101) on 3 of ZrO₂(110), with [010] along [1-1-1], in 116.1 Å² and 252 atoms; the film is strained by +3.6% and −2.8% in the plane and −0.3% along its normal", "values": {"valence_offset_eV": -0.96, "conduction_offset_eV": 0.09, "work_of_separation_J_per_m2": 0.87, "shortest_distance_across_A": 2.53, "interface_dipole_eV": 0.47, "alignment": "between types I and II, as the two conduction edges are nearly level"}, "standard_errors": {}, "definitions": {"valence_offset_eV": "The film's valence edge less the substrate's.", "conduction_offset_eV": "The film's conduction edge less the substrate's.", "work_of_separation_J_per_m2": "The energy to part the interface into two relaxed slabs, with the film still strained.", "shortest_distance_across_A": "The shortest distance between an atom of the substrate and one of the film.", "interface_dipole_eV": "How far joining raises the film's levels against the substrate's, from where a common vacuum level puts them."}, "search": ["the learned potential PET-MAD, with D3's dispersion, relaxed 32 placings of 2 pairs of endings, and has a work of separation of 0.89 J/m² for this one", "ZrO₂ ends, before relaxing and in one cell of its face, in ZrO₃, Zr at 0.5 Å, O at 0.8 Å, O at 1.5 Å", "BaCl₂ ends, before relaxing and in one cell of its face, in Cl, Ba at 1.2 Å, Cl at 1.7 Å, Cl at 2.2 Å"], "other_endings": ["in the same DFT with BaCl₂ ending in Cl, BaCl at 2.0 Å, Cl at 2.9 Å, which ranks 0.17 J/m² behind: valence offset −0.06 eV, conduction offset +0.98 eV, dipole +1.98 eV and work of separation 0.70 J/m², with a bare ionisation energy of 8.96 eV for BaCl₂ and Ba–O nearest across (its joined cell's furthest atom, of Cl, moved 2.94 Å; less sure, for a rearranged joined cell)"], "bonding": "shortest distance across 2.53 Å (Ba–O, the film's atom first); contacts within 1.17 times their covalent radii and 0.7 Å of both atoms' shortest: Ba–O 6.0 per nm² at 2.53–3.04 Å, Cl–Zr 4.3 per nm² at 2.59–2.80 Å", "structure": {"cell_A": [[-6.149, 7.28, 0.0], [-9.806, -7.28, 0.0], [0.0, 0.0, 50.4]], "symbols": "O O O Zr Zr O O Zr Zr O O O O O O Zr Zr O O Zr Zr O O O O O O Zr Zr O O Zr Zr O O O O O O Zr Zr O O Zr Zr O O O O O O Zr Zr O O Zr Zr O O O O O O Zr Zr O O Zr Zr O O O O O O Zr Zr O O Zr Zr O O O O O O Zr Zr O O Zr Zr O O O O O O Zr Zr O O Zr Zr O O O O O O Zr Zr O O Zr Zr O O O O O O Zr Zr O O Zr Zr O O O O O O Zr Zr O O Zr Zr O O O O O O Zr Zr O O Zr Zr O O O O O O Zr Zr O O Zr Zr O O O O O O Zr Zr O O Zr Zr O O O Cl Ba Cl Cl Cl Ba Ba Cl Cl Cl Ba Cl Cl Ba Cl Cl Cl Ba Ba Cl Cl Cl Ba Cl Cl Ba Cl Cl Cl Ba Ba Cl Cl Cl Ba Cl Cl Ba Cl Cl Cl Ba Ba Cl Cl Cl Ba Cl Cl Ba Cl Cl Cl Ba Ba Cl Cl Cl Ba Cl Cl Ba Cl Cl Cl Ba Ba Cl Cl Cl Ba Cl", "substrate_atoms": 180, "positions_from_the_learned_potential_A": [[-7.86, 4.17, 6.98], [-4.23, -3.01, 7.04], [-1.4, -0.11, 7.11], [-9.2, 2.59, 7.36], [-2.95, -1.35, 7.48], [-9.33, 0.49, 7.32], [-5.56, 2.27, 8.48], [-6.53, 4.09, 8.61], [-5.7, 0.22, 8.77], [-8.2, 2.71, 9.01], [-4.43, -1.46, 9.07], [-7.94, 5.72, 9.19], [-6.9, 0.65, 10.54], [-9.55, 0.74, 10.62], [-6.54, 3.64, 10.71], [-3.04, -1.03, 10.85], [-8.27, 2.4, 11.05], [-9.2, 4.22, 11.29], [-4.79, -1.31, 12.02], [-5.68, 0.51, 12.33], [-4.79, -3.32, 12.52], [-2.13, -0.69, 12.63], [-9.71, 2.19, 12.74], [-7.05, 2.24, 12.79], [-6.91, 4.42, 14.18], [-9.57, 4.47, 14.24], [-5.68, 0.07, 14.35], [-8.34, 2.69, 14.45], [-2.13, -1.13, 14.64], [-8.34, 0.69, 14.95], [-10.11, 2.43, 15.66], [-4.85, -3.02, 15.97], [-10.11, 0.43, 16.16], [-7.45, 3.06, 16.27], [-3.56, -1.35, 16.38], [-7.05, 5.98, 16.43], [-6.08, 0.88, 17.82], [-8.74, 0.94, 17.88], [-4.85, -3.47, 17.98], [-2.19, -0.84, 18.09], [-7.45, 2.61, 18.28], [-8.34, 4.44, 18.59], [-3.94, -1.09, 19.31], [-10.17, 0.72, 19.58], [-10.09, 4.16, 19.77], [-1.29, -0.49, 19.91], [-8.9, 2.39, 20.0], [-6.23, 2.46, 20.07], [-6.04, 4.67, 21.39], [-8.74, 4.65, 21.51], [-10.23, 0.4, 21.63], [-7.48, 2.93, 21.81], [-7.45, 6.31, 21.95], [-7.53, 0.92, 22.2], [-9.19, 2.67, 23.16], [-4.07, -2.8, 23.15], [-9.24, 0.56, 23.33], [-6.55, 3.35, 23.51], [-2.72, -1.22, 23.65], [-6.18, 6.17, 23.61], [-12.34, -3.11, 6.98], [-5.06, 4.27, 7.04], [-12.04, -0.11, 7.11], [-3.88, 2.59, 7.36], [-13.59, -1.35, 7.48], [-4.01, 0.49, 7.32], [-10.05, -5.01, 8.48], [-11.02, -3.19, 8.61], [-0.38, 0.22, 8.77], [-2.88, 2.71, 9.01], [-5.26, 5.82, 9.07], [-12.43, -1.56, 9.19], [-1.58, 0.65, 10.54], [-4.23, 0.74, 10.62], [-11.03, -3.64, 10.71], [-13.68, -1.03, 10.85], [-2.95, 2.4, 11.05], [-3.88, 4.22, 11.29], [-5.62, 5.97, 12.02], [-10.16, -6.77, 12.33], [-5.62, 3.96, 12.52], [-12.77, -0.69, 12.63], [-4.39, 2.19, 12.74], [-11.54, -5.04, 12.79], [-11.4, -2.86, 14.18], [-4.25, 4.47, 14.24], [-0.36, 0.07, 14.35], [-3.02, 2.69, 14.45], [-12.77, -1.13, 14.64], [-3.02, 0.69, 14.95], [-4.79, 2.43, 15.66], [-5.68, 4.26, 15.97], [-4.79, 0.43, 16.16], [-11.94, -4.22, 16.27], [-14.2, -1.35, 16.38], [-11.54, -1.3, 16.43], [-0.76, 0.88, 17.82], [-3.42, 0.94, 17.88], [-5.68, 3.81, 17.98], [-12.82, -0.84, 18.09], [-11.94, -4.67, 18.28], [-12.82, -2.84, 18.59], [-14.58, -1.09, 19.31], [-4.86, 0.73, 19.58], [-4.77, 4.15, 19.77], [-11.92, -0.5, 19.91], [-3.56, 2.39, 20.01], [-10.72, -4.82, 20.08], [-10.5, -2.62, 21.42], [-13.19, -2.66, 21.53], [-4.88, 0.39, 21.61], [-11.94, -4.36, 21.85], [-11.92, -0.96, 21.98], [-2.2, 0.86, 22.26], [-3.89, 2.63, 23.12], [-4.9, 4.43, 23.16], [-3.91, 0.54, 23.35], [-11.03, -3.85, 23.57], [-13.39, -1.17, 23.62], [-10.62, -1.1, 23.61], [-7.03, -3.11, 6.98], [-9.54, -3.01, 7.04], [-6.72, -0.11, 7.11], [-8.37, -4.69, 7.36], [-8.27, -1.35, 7.48], [-14.65, 0.49, 7.32], [-10.88, 2.27, 8.48], [-5.7, -3.19, 8.61], [-11.02, 0.22, 8.77], [-7.37, -4.57, 9.01], [-9.75, -1.46, 9.07], [-7.11, -1.56, 9.19], [-12.22, 0.65, 10.54], [-14.87, 0.74, 10.62], [-5.71, -3.64, 10.71], [-8.36, -1.03, 10.85], [-7.43, -4.88, 11.05], [-8.37, -3.06, 11.29], [-10.11, -1.31, 12.02], [-11.0, 0.51, 12.33], [-10.11, -3.32, 12.52], [-7.45, -0.69, 12.63], [-8.88, -5.09, 12.74], [-12.37, 2.24, 12.79], [-6.08, -2.86, 14.18], [-8.74, -2.81, 14.24], [-10.99, 0.07, 14.35], [-7.51, -4.58, 14.45], [-7.45, -1.13, 14.64], [-13.65, 0.69, 14.95], [-9.28, -4.85, 15.66], [-10.16, -3.02, 15.97], [-9.28, -6.85, 16.16], [-6.62, -4.22, 16.27], [-8.88, -1.35, 16.38], [-6.22, -1.3, 16.43], [-11.4, 0.88, 17.82], [-14.06, 0.94, 17.88], [-10.16, -3.47, 17.98], [-7.51, -0.84, 18.09], [-6.62, -4.67, 18.28], [-7.5, -2.84, 18.59], [-9.26, -1.1, 19.32], [-9.35, -6.56, 19.57], [-9.26, -3.13, 19.78], [-6.6, -0.5, 19.91], [-8.05, -4.91, 20.02], [-11.55, 2.46, 20.07], [-5.21, -2.64, 21.43], [-7.86, -2.7, 21.51], [-9.41, -6.91, 21.61], [-6.62, -4.39, 21.79], [-6.59, -0.92, 21.98], [-12.86, 0.86, 22.25], [-8.3, -4.66, 23.21], [-9.28, -2.81, 23.16], [-14.62, 0.5, 23.32], [-5.67, -4.0, 23.54], [-8.08, -1.12, 23.46], [-5.27, -1.05, 23.61], [-8.62, 2.64, 43.42], [-10.74, 0.98, 42.12], [-13.74, 1.59, 42.18], [-4.9, 5.29, 41.22], [-4.79, -3.45, 40.82], [-7.31, 3.43, 40.88], [-9.2, -6.7, 39.54], [-11.61, 0.23, 39.26], [-1.92, -1.4, 39.03], [-8.74, 2.47, 38.36], [-11.74, 3.11, 37.84], [-14.43, -1.74, 37.59], [-7.86, -5.75, 36.69], [-6.89, 3.92, 36.34], [-3.75, -2.72, 35.85], [-10.59, 1.14, 35.34], [-0.86, -0.49, 34.99], [-13.1, -0.81, 34.92], [-5.2, -3.71, 33.35], [-7.63, 3.26, 33.28], [-7.7, -5.66, 32.94], [-4.74, 5.48, 32.41], [-1.6, -1.15, 31.93], [-10.43, 1.23, 31.59], [-10.02, 4.39, 30.65], [-12.8, -0.28, 30.38], [-9.62, -6.94, 29.75], [-7.15, 4.26, 28.69], [-6.7, -4.5, 28.96], [-9.35, 1.98, 28.66], [-7.5, 5.86, 25.9], [-12.91, -0.14, 27.43], [-4.17, -2.85, 26.53], [-10.12, 0.92, 25.75], [-6.61, -4.74, 25.79], [-9.37, -6.2, 25.67], [-5.54, -1.0, 43.42], [-7.67, -2.66, 42.12], [-10.67, -2.05, 42.18], [-1.83, 1.65, 41.22], [-7.87, 0.19, 40.82], [-4.23, -0.21, 40.88], [-12.27, -3.06, 39.54], [-8.53, -3.41, 39.26], [-5.0, 2.24, 39.03], [-5.67, -1.16, 38.36], [-8.66, -0.53, 37.84], [-11.36, -5.38, 37.59], [-10.94, -2.11, 36.69], [-3.82, 0.28, 36.34], [-6.83, 0.92, 35.85], [-7.52, -2.5, 35.34], [-3.94, 3.15, 34.99], [-10.02, -4.45, 34.92], [-8.28, -0.07, 33.35], [-4.56, -0.38, 33.28], [-10.78, -2.02, 32.94], [-1.67, 1.84, 32.41], [-4.68, 2.49, 31.93], [-7.36, -2.41, 31.59], [-6.97, 1.07, 30.5], [-9.68, -3.99, 30.37], [-12.72, -3.34, 29.59], [-3.6, 0.36, 29.7], [-9.7, -1.2, 29.03], [-6.08, -1.51, 28.95], [-4.98, 2.34, 27.94], [-3.23, 1.08, 25.83], [-7.02, 0.55, 26.9], [-8.77, -2.72, 25.89], [-11.68, -2.18, 25.69], [-4.81, 4.38, 25.85]], "relaxed_positions_A": [[-7.86, 4.17, 6.98], [-4.23, -3.01, 7.04], [-1.4, -0.11, 7.11], [-9.2, 2.59, 7.36], [-2.95, -1.35, 7.48], [-9.33, 0.49, 7.32], [-5.56, 2.27, 8.48], [-6.53, 4.09, 8.61], [-5.7, 0.22, 8.77], [-8.2, 2.71, 9.01], [-4.43, -1.46, 9.07], [-7.94, 5.72, 9.19], [-6.9, 0.65, 10.54], [-9.55, 0.74, 10.62], [-6.54, 3.64, 10.71], [-3.04, -1.03, 10.85], [-8.27, 2.4, 11.05], [-9.2, 4.22, 11.29], [-4.79, -1.31, 12.02], [-5.68, 0.51, 12.33], [-4.79, -3.32, 12.52], [-2.13, -0.69, 12.63], [-9.71, 2.19, 12.74], [-7.05, 2.24, 12.79], [-6.91, 4.42, 14.18], [-9.57, 4.47, 14.24], [-5.68, 0.07, 14.35], [-8.34, 2.69, 14.45], [-2.13, -1.13, 14.64], [-8.34, 0.69, 14.95], [-10.11, 2.43, 15.66], [-4.85, -3.02, 15.97], [-10.11, 0.43, 16.16], [-7.45, 3.06, 16.27], [-3.56, -1.35, 16.38], [-7.05, 5.98, 16.43], [-6.08, 0.88, 17.82], [-8.74, 0.94, 17.88], [-4.85, -3.47, 17.98], [-2.19, -0.84, 18.09], [-7.45, 2.61, 18.28], [-8.34, 4.44, 18.59], [-3.95, -1.1, 19.31], [-10.17, 0.72, 19.59], [-10.09, 4.16, 19.77], [-1.3, -0.49, 19.91], [-8.9, 2.39, 20.0], [-6.22, 2.46, 20.07], [-6.05, 4.67, 21.39], [-8.75, 4.65, 21.51], [-10.23, 0.4, 21.63], [-7.48, 2.92, 21.81], [-7.45, 6.31, 21.95], [-7.53, 0.92, 22.19], [-9.19, 2.67, 23.15], [-4.06, -2.8, 23.15], [-9.23, 0.57, 23.33], [-6.55, 3.34, 23.5], [-2.72, -1.22, 23.65], [-6.17, 6.17, 23.61], [-12.34, -3.11, 6.98], [-5.06, 4.27, 7.04], [-12.04, -0.11, 7.11], [-3.88, 2.59, 7.36], [-13.59, -1.35, 7.48], [-4.01, 0.49, 7.32], [-10.05, -5.01, 8.48], [-11.02, -3.19, 8.61], [-0.38, 0.22, 8.77], [-2.88, 2.71, 9.01], [-5.26, 5.82, 9.07], [-12.43, -1.56, 9.19], [-1.58, 0.65, 10.54], [-4.23, 0.74, 10.62], [-11.03, -3.64, 10.71], [-13.68, -1.03, 10.85], [-2.95, 2.4, 11.05], [-3.88, 4.22, 11.29], [-5.62, 5.97, 12.02], [-10.16, -6.77, 12.33], [-5.62, 3.96, 12.52], [-12.77, -0.69, 12.63], [-4.39, 2.19, 12.74], [-11.54, -5.04, 12.79], [-11.4, -2.86, 14.18], [-4.25, 4.47, 14.24], [-0.36, 0.07, 14.35], [-3.02, 2.69, 14.45], [-12.77, -1.13, 14.64], [-3.02, 0.69, 14.95], [-4.79, 2.43, 15.66], [-5.68, 4.26, 15.97], [-4.79, 0.43, 16.16], [-11.94, -4.22, 16.27], [-14.2, -1.35, 16.38], [-11.54, -1.3, 16.43], [-0.76, 0.88, 17.82], [-3.42, 0.94, 17.88], [-5.68, 3.81, 17.98], [-12.82, -0.84, 18.09], [-11.94, -4.67, 18.28], [-12.82, -2.84, 18.59], [-14.59, -1.1, 19.31], [-4.86, 0.73, 19.59], [-4.77, 4.15, 19.77], [-11.93, -0.5, 19.92], [-3.56, 2.38, 20.01], [-10.71, -4.82, 20.09], [-10.5, -2.62, 21.41], [-13.2, -2.66, 21.52], [-4.87, 0.39, 21.61], [-11.94, -4.36, 21.84], [-11.91, -0.96, 21.97], [-2.2, 0.87, 22.26], [-3.89, 2.62, 23.13], [-4.9, 4.43, 23.15], [-3.91, 0.53, 23.36], [-11.02, -3.85, 23.56], [-13.38, -1.18, 23.62], [-10.61, -1.1, 23.61], [-7.03, -3.11, 6.98], [-9.54, -3.01, 7.04], [-6.72, -0.11, 7.11], [-8.37, -4.69, 7.36], [-8.27, -1.35, 7.48], [-14.65, 0.49, 7.32], [-10.88, 2.27, 8.48], [-5.7, -3.19, 8.61], [-11.02, 0.22, 8.77], [-7.37, -4.57, 9.01], [-9.75, -1.46, 9.07], [-7.11, -1.56, 9.19], [-12.22, 0.65, 10.54], [-14.87, 0.74, 10.62], [-5.71, -3.64, 10.71], [-8.36, -1.03, 10.85], [-7.43, -4.88, 11.05], [-8.37, -3.06, 11.29], [-10.11, -1.31, 12.02], [-11.0, 0.51, 12.33], [-10.11, -3.32, 12.52], [-7.45, -0.69, 12.63], [-8.88, -5.09, 12.74], [-12.37, 2.24, 12.79], [-6.08, -2.86, 14.18], [-8.74, -2.81, 14.24], [-10.99, 0.07, 14.35], [-7.51, -4.58, 14.45], [-7.45, -1.13, 14.64], [-13.65, 0.69, 14.95], [-9.28, -4.85, 15.66], [-10.16, -3.02, 15.97], [-9.28, -6.85, 16.16], [-6.62, -4.22, 16.27], [-8.88, -1.35, 16.38], [-6.22, -1.3, 16.43], [-11.4, 0.88, 17.82], [-14.06, 0.94, 17.88], [-10.16, -3.47, 17.98], [-7.51, -0.84, 18.09], [-6.62, -4.67, 18.28], [-7.5, -2.84, 18.59], [-9.27, -1.1, 19.32], [-9.35, -6.56, 19.57], [-9.26, -3.13, 19.78], [-6.61, -0.5, 19.91], [-8.05, -4.91, 20.02], [-11.55, 2.45, 20.07], [-5.22, -2.64, 21.43], [-7.86, -2.7, 21.51], [-9.4, -6.91, 21.61], [-6.63, -4.4, 21.79], [-6.59, -0.92, 21.98], [-12.86, 0.86, 22.25], [-8.3, -4.66, 23.23], [-9.28, -2.81, 23.15], [-14.62, 0.5, 23.32], [-5.66, -4.01, 23.54], [-8.07, -1.12, 23.46], [-5.27, -1.05, 23.61], [-8.63, 2.64, 43.39], [-10.76, 0.98, 42.09], [-13.76, 1.59, 42.15], [-4.92, 5.28, 41.19], [-4.81, -3.46, 40.79], [-7.32, 3.42, 40.85], [-9.21, -6.7, 39.51], [-11.62, 0.23, 39.23], [-1.94, -1.41, 39.0], [-8.76, 2.47, 38.33], [-11.75, 3.11, 37.81], [-14.45, -1.74, 37.56], [-7.88, -5.75, 36.66], [-6.91, 3.92, 36.31], [-3.77, -2.72, 35.83], [-10.61, 1.14, 35.31], [-0.88, -0.49, 34.96], [-13.11, -0.82, 34.89], [-5.22, -3.71, 33.32], [-7.65, 3.26, 33.25], [-7.72, -5.66, 32.91], [-4.76, 5.48, 32.39], [-1.62, -1.15, 31.9], [-10.45, 1.23, 31.56], [-10.04, 4.39, 30.64], [-12.8, -0.3, 30.34], [-9.63, -6.96, 29.72], [-7.15, 4.26, 28.73], [-6.69, -4.51, 28.95], [-9.36, 1.99, 28.66], [-7.49, 5.86, 25.9], [-12.94, -0.15, 27.39], [-4.18, -2.83, 26.55], [-10.12, 0.93, 25.76], [-6.62, -4.74, 25.76], [-9.39, -6.18, 25.66], [-5.56, -1.0, 43.39], [-7.68, -2.66, 42.09], [-10.68, -2.05, 42.15], [-1.85, 1.65, 41.19], [-7.88, 0.18, 40.79], [-4.25, -0.22, 40.85], [-12.28, -3.06, 39.51], [-8.55, -3.41, 39.23], [-5.01, 2.23, 39.0], [-5.68, -1.17, 38.33], [-8.68, -0.53, 37.81], [-11.37, -5.38, 37.56], [-10.95, -2.11, 36.66], [-3.83, 0.28, 36.31], [-6.84, 0.92, 35.83], [-7.53, -2.5, 35.31], [-3.95, 3.15, 34.96], [-10.04, -4.46, 34.89], [-8.29, -0.07, 33.32], [-4.57, -0.38, 33.25], [-10.79, -2.02, 32.91], [-1.68, 1.84, 32.39], [-4.69, 2.49, 31.9], [-7.37, -2.41, 31.56], [-6.98, 1.05, 30.5], [-9.68, -4.0, 30.36], [-12.71, -3.35, 29.58], [-3.61, 0.35, 29.7], [-9.75, -1.2, 29.03], [-6.08, -1.52, 28.92], [-4.96, 2.34, 27.94], [-3.22, 1.06, 25.85], [-7.04, 0.57, 26.92], [-8.75, -2.69, 25.9], [-11.68, -2.17, 25.68], [-4.81, 4.37, 25.84]], "largest_force_eV_per_A": 0.049}, "notes_on_the_results": {"warnings": ["The joined cell has rearranged, moving an atom of Cl in BaCl₂ by 3.4 Å, and another search could end elsewhere.", "The crystals have begun to react or mix, and the values include that. These atoms have lost at least half of their shortest bonds to their own crystal, and are bonded to the other: 1 Cl of BaCl₂ (from Ba to Zr)."]}, "run_times": ["structure search with the learned potential PET-MAD and D3 (252 atoms): 878 s on 16 vCPUs (AMD EPYC).", "r²SCAN+rVV10 potentials and edges of a bulk crystal in our DFT code, 2 runs (12 atoms): 4 to 6 s each on 16 vCPUs (AMD EPYC).", "HSE06 band edges of a bulk crystal in our DFT code, 2 runs (12 atoms): 7 s each on 16 vCPUs (AMD EPYC).", "r²SCAN+rVV10 relaxation of a slab in our DFT code, 5 runs (72 to 252 atoms): 44 to 1,115 s each on 16 vCPUs (AMD EPYC, Intel Xeon).", "r²SCAN+rVV10 single point of a slab in our DFT code, 5 runs (72 to 252 atoms): 35 to 274 s each on 16 vCPUs (Intel Xeon)."]}